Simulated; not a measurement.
{"property": "nucleation of a metal on a surface: a small cluster, flat against heaped", "metal": "Ir", "atoms": 5, "substrate": "bare β-Si₃N₄(0001)", "series": ["Ir clusters on bare β-Si₃N₄(0001), by the number of atoms", "Clusters of 5 atoms on bare β-Si₃N₄(0001), by the metal", "Clusters of 5 Ir atoms, by the substrate"], "slab": "The slab was cut from the bulk crystal, with five atomic planes. Its lowest layers are held at the bulk's places, and their cut bonds are capped with H. Its top was annealed with the learned potential PET-MAD-S 1.6, and r²SCAN+rVV10 then chose among several forms. Its cell has 123 atoms. This is the cleaved face, whose threefold Si and twofold N atoms have states in the gap. The crystal's own narrow channels run straight through the slab, to its held back. So a structure in which the slab's atoms have moved far can count some of that gain as binding.", "method": "Plane-wave PAW DFT, with a dipole correction, a 2×2 k-mesh and 0.03 eV of Gaussian smearing, from which the energies are extrapolated to none. r²SCAN+rVV10 (cutoff 570 eV) chose the structures. PBEsol (510 eV) and rev-vdW-DF2 (510 eV) relaxed those again wherever they give a value, with no wider search. All are on r²SCAN+rVV10's lattice. In the DFT code each final energy had a search for lower electronic states with collinear spins, which doesn't try every magnetic order. There is no spin–orbit, zero-point or thermal term, and no vibrations were calculated. The free atom is in each method's lowest state, which needn't be the real atom's.", "search": "The learned potentials PET-MAD-S v1.6.0 and PET-OMat-S v1.0.0 (with D3) and a third one relaxed 490 random, grown and altered starts, and any that split or came within 4.3 Å of its periodic image was dropped. r²SCAN+rVV10 at 450 eV on a 1×1 k-mesh shifted off Γ began to relax 24 of their low structures, and went on with 8, of which 2 had the full settings. A potential also chose some of the relaxations' steps, but every structure here ends on DFT's own forces (at most 0.06 eV/Å, or 0.08 in the other relaxed methods).", "definitions": "A cluster is heaped if an atom sits on top of others, or stands over 1.2 Å above one and clearly further from the slab, so an upright one counts. Any other is called flat, and can be tilted, puckered or even three-dimensional. Either may be a saddle. One under which a bond of the slab has parted counts apart, as reacted. Reactions, alloying and defects weren't searched for. But for their difference, the energies are of the lower of flat and heaped, and a positive binding is a gain.", "known_errors": "This method missed our own marks against measurements. In r²SCAN+rVV10, dimers' binding on metals had a median error of 47% (0.09 eV; always guessing the measured median gives 34%), too strong in 6 of 14, with the right sign in 10 of 11 changes over 0.1 eV. Lone atoms' binding, nearly all on metals, had a median error of 26% (0.53 eV; always guessing the measured median gives 15%), too strong in 21 of 26, with the right sign in 48 of 62 changes over 0.1 eV. Whether the flat cluster of six is the lower gave the observed wetting in 50 of 59 pairs, and wrongly said 'wets' in 9 and 'does not wet' in 0, while guessing that metals alone are wetted gets 50. No nitride, silica or passivated face was among these. A search of twice the effort from another seed, on 25 random pairs of this sort, ended over 0.1 eV lower for 8 of 129 structures and as much higher for 1 (by at most 1.2 eV, or 11% of that one's binding against free atoms). It found 6 forms that the first hadn't, and missed 3. With a denser mesh (and a metal one layer thicker) or a wider sheet, the binding per atom of 12 clusters of four against free atoms moved by at most 0.09 eV (2%). Heaped less flat moved by at most 0.11 eV (10% of its mean size), but for one case whose new search missed the lowest heap, by 2.0 eV.", "note": "Its flat form's atoms differ in height by 0.9 Å, so that form isn't a level layer.", "energies_eV": {"heaped less flat, for the whole cluster (positive if flat is lower)": {"r²SCAN+rVV10": 0.11, "PBEsol": 0.19, "rev-vdW-DF2": 0.14}, "binding per atom, against lone adatoms": {"r²SCAN+rVV10": 0.17, "PBEsol": 0.12, "rev-vdW-DF2": 0.2}, "binding of the last atom, against a lone adatom": {"r²SCAN+rVV10": -0.19, "PBEsol": -0.01, "rev-vdW-DF2": 0.02}, "energy per atom over the bulk metal": {"r²SCAN+rVV10": 1.4, "PBEsol": 1.39, "rev-vdW-DF2": 1.29}, "binding per atom, against free atoms": {"r²SCAN+rVV10": 6.18, "PBEsol": 6.98, "rev-vdW-DF2": 6.42}, "binding against two clusters, of 3 and 2 atoms": {"r²SCAN+rVV10": -1.31, "PBEsol": -0.97, "rev-vdW-DF2": -1.09}}, "agreement_on_the_sign": {"heaped less flat, for the whole cluster (positive if flat is lower)": "all 3 methods agree", "binding per atom, against lone adatoms": "all 3 methods agree"}, "structures_in_r²SCAN+rVV10": {"surface_cell_ang": [[13.16, 0.0], [-6.58, 11.4]], "flat": {"shape": "planar", "raised_atoms": 0, "distances_between_neighbours_ang": [2.38, 2.7, 2.91, 2.91, 3.0], "each_atom's_nearest_in_the_slab_ang": ["N 1.95", "N 2.06, N 2.15, Si 2.27", "N 1.93", "N 1.94", "N 1.99, N 2.24"], "heights_over_the_clean_slab's_highest_atom_but_H_ang": [1.21, 0.74, 1.06, 1.08, 0.28], "largest_move_of_a_slab_atom_but_H_ang": 0.53, "bader_charge_e": -0.63, "atoms'_Hirshfeld_moments_muB": [0.4, 0.0, -0.1, 0.7, 0.0], "moment_of_the_cell_muB": 1.0, "highest_filled_and_lowest_empty_level_on_the_mesh_from_the_vacuum_eV": [-5.23, -4.74], "binding_within_the_cluster_lifted_off_and_frozen_eV": 10.67, "binding_of_that_frozen_cluster_to_the_slab_eV": 20.24, "distance_to_its_periodic_image_ang": 6.5, "atoms_from_its_middle_ang": ["Ir -0.40 1.20 0.33", "Ir 2.01 -0.52 -0.13", "Ir -2.96 2.03 0.18", "Ir -2.87 -0.35 0.20", "Ir 4.22 -2.37 -0.59"], "nearest_slab_atoms_ang": ["N -2.64 3.39 -1.15", "N -4.33 -0.39 -1.06", "N 0.13 -0.06 -1.06", "N 3.80 -0.50 -1.16", "N 5.97 -3.65 -1.11", "Si 1.59 -2.51 -1.15", "Si 5.62 -0.60 -1.03", "Si -1.20 -1.30 -1.07", "Si -0.94 3.05 -1.00", "N 2.50 -3.93 -1.12", "Si -4.94 1.30 -0.95", "Si 2.93 -0.40 -2.67", "N 1.85 -1.72 -2.71", "N 2.03 1.07 -2.66", "N 6.21 -1.27 -2.56", "N -2.16 -1.37 -2.56", "Si 0.35 0.86 -2.60", "Si -3.92 -1.23 -2.53", "N -0.45 2.39 -2.56", "Si -3.65 3.47 -2.56", "Si 5.48 -5.21 -1.36", "N -4.64 2.05 -2.55", "Si 6.75 -2.92 -2.50", "N -0.19 -2.75 -0.89"]}, "heaped": {"shape": "three-dimensional", "raised_atoms": 1, "distances_between_neighbours_ang": [2.32, 2.44, 2.46, 2.49, 2.54, 2.57, 2.73], "each_atom's_nearest_in_the_slab_ang": ["N 1.98", "N 2.03", "N 1.98", "N 2.02", "Si 4.14"], "heights_over_the_clean_slab's_highest_atom_but_H_ang": [1.16, 1.19, 1.26, 1.27, 3.18], "largest_move_of_a_slab_atom_but_H_ang": 0.49, "bader_charge_e": -0.7, "atoms'_Hirshfeld_moments_muB": [0.1, -0.4, 0.0, 0.1, 1.0], "moment_of_the_cell_muB": 1.0, "highest_filled_and_lowest_empty_level_on_the_mesh_from_the_vacuum_eV": [-5.04, -4.45], "binding_within_the_cluster_lifted_off_and_frozen_eV": 15.87, "binding_of_that_frozen_cluster_to_the_slab_eV": 14.93, "distance_to_its_periodic_image_ang": 8.7, "atoms_from_its_middle_ang": ["Ir -1.48 0.83 -0.45", "Ir 2.66 1.33 -0.42", "Ir 0.89 -0.16 -0.35", "Ir -1.36 -1.71 -0.34", "Ir -0.70 -0.30 1.56"], "nearest_slab_atoms_ang": ["N -0.94 2.13 -1.84", "N 1.42 -1.20 -1.95", "N -2.68 -1.60 -1.87", "N 3.80 2.27 -1.82", "Si -3.21 0.06 -1.80", "Si 0.26 -2.46 -1.83", "Si 0.81 1.94 -1.75", "Si 3.02 3.71 -2.09", "N 1.37 3.70 -1.68", "Si 1.95 -0.32 -3.32", "Si -2.26 -2.40 -3.33", "Si -1.93 2.28 -3.28", "N 1.26 1.27 -3.33", "N -2.95 0.88 -3.33", "N -0.54 -2.59 -3.37", "Si 4.36 1.43 -3.27", "N 3.67 -0.14 -3.28"]}}, "lone_adatom": {"binding_against_the_free_atom_eV": {"r²SCAN+rVV10": 6.01, "PBEsol": 6.86, "rev-vdW-DF2": 6.22}, "in_r²SCAN+rVV10": {"each_atom's_nearest_in_the_slab_ang": ["N 2.00, N 2.25"], "heights_over_the_clean_slab's_highest_atom_but_H_ang": [0.23], "largest_move_of_a_slab_atom_but_H_ang": 0.4, "bader_charge_e": 0.06, "atoms'_Hirshfeld_moments_muB": [0.8], "moment_of_the_cell_muB": 1.0, "highest_filled_and_lowest_empty_level_on_the_mesh_from_the_vacuum_eV": [-5.94, -4.57]}}, "free_atom's_unpaired_electrons": {"r²SCAN+rVV10": 3.0, "PBEsol": 3.0, "rev-vdW-DF2": 3.0, "HSE06+D3(BJ)": 3.0}, "bulk_metal_cohesive_energy_eV": {"r²SCAN+rVV10": 7.58, "PBEsol": 8.38, "rev-vdW-DF2": 7.71}, "clean_slab_in_r²SCAN+rVV10": {"band_edges_from_the_vacuum_on_a_3x3_mesh_through_Gamma_eV": [-6.19, -3.34]}, "other_runs": "Those of the lone adatom, the clean slab and the other references are in this pair's record of two atoms, and each smaller cluster's in its own.", "run_times": ["relaxations with a learned potential, and not DFT, 5 runs (128 atoms): 1 to 19 s each on one shared H100.", "search for a cluster's structures on the learned potential PET-MAD-S v1.6.0 (128 atoms): 738 s on 8 vCPUs (Intel Xeon).", "search for a cluster's structures on the learned potential PET-OMat-S v1.0.0 (128 atoms): 658 s on 8 vCPUs (AMD EPYC).", "r²SCAN+rVV10 points of a first look at a cluster, in the DFT code, 10 runs (128 atoms): 127 to 695 s each on 8 vCPUs (AMD EPYC, Intel Xeon).", "r²SCAN+rVV10 points of a first look at a cluster (first steps chosen on PET-MAD-S v1.6.0, corrected to them), in the DFT code, 6 runs (128 atoms): 191 to 441 s each on 8 vCPUs (AMD EPYC, Intel Xeon).", "r²SCAN+rVV10 points of a first look at a cluster (first steps chosen on PET-OMat-S v1.0.0, corrected to them), in the DFT code, 8 runs (128 atoms): 192 to 513 s each on 8 vCPUs (AMD EPYC, Intel Xeon).", "r²SCAN+rVV10 points that relax a cluster, in the DFT code, 4 runs (128 atoms): 130 to 525 s each on 8 vCPUs (AMD EPYC, Intel Xeon).", "r²SCAN+rVV10 points that relax a cluster (first steps chosen on PET-OMat-S v1.0.0, corrected to them), in the DFT code, 3 runs (128 atoms): 163 to 589 s each on 8 vCPUs (AMD EPYC, Intel Xeon).", "r²SCAN+rVV10 points that relax a cluster (first steps chosen on PET-MAD-S v1.6.0, corrected to them), in the DFT code (128 atoms): 391 s on 8 vCPUs (Intel Xeon).", "r²SCAN+rVV10 points that relax a cluster, with the search for lower states, in the DFT code (128 atoms): 761 s on 16 vCPUs (Intel Xeon).", "r²SCAN+rVV10 points that relax a cluster, with the search for lower states (first steps chosen on PET-MAD-S v1.6.0, corrected to them), in the DFT code (128 atoms): 844 s on 16 vCPUs (Intel Xeon).", "PBEsol points that relax a cluster, with the search for lower states, in the DFT code (128 atoms): 213 s on 16 vCPUs (AMD EPYC).", "rev-vdW-DF2 points that relax a cluster, with the search for lower states, in the DFT code (128 atoms): 221 s on 16 vCPUs (AMD EPYC).", "r²SCAN+rVV10 single points of a cluster lifted off its slab, with the search for lower states, in the DFT code, 2 runs (5 atoms): 1,159 to 2,114 s each on 8 vCPUs (Intel Xeon).", "PBEsol points that relax a cluster, with the search for lower states (first steps chosen on PET-MAD-S v1.6.0, corrected to them), in the DFT code (128 atoms): 307 s on 16 vCPUs (Intel Xeon).", "rev-vdW-DF2 points that relax a cluster, with the search for lower states (first steps chosen on PET-MAD-S v1.6.0, corrected to them), in the DFT code (128 atoms): 230 s on 16 vCPUs (AMD EPYC)."]}